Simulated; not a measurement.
{"capacitor": "A film of polar (Pca2₁) ZrO₂ (111), 6 cation planes thick, at the polar bulk's lattice, between Ru(0001) electrodes, polarised upwards, with one O vacancy just under cation plane 3 (by its place in the cubic fluorite), on a site that is threefold in the bulk", "model": "It's a periodic stack at 0 K, which starts as one domain with abrupt, coherent interfaces, though the search may move their outermost anions. One slab of the electrode joins the film's top to the next image's bottom, which shorts the capacitor. The cell's area is 45.7 Å², each plane has 4 of the film's cations, and the electrodes are strained onto it. Unless a change is named, the film starts stoichiometric, with each face ending in a whole plane of O, one for each outermost cation. Its polar axis is at about 55° to its normal. Polarisation is counted from the cubic fluorite's, with every O kept between its two planes of cations.", "method": "Plane-wave PAW DFT in VASP 6.6.1 at 520 eV, with 4 irreducible k-points, Gaussian smearing of 0.15 eV and no spin. For each face the learned potential PET-MAD proposed structures, from a basin-hopping search of the registry and the outermost atoms' places, at one orientation of the electrode. Where it found several low ones, they were ranked by three DFT steps each, in a film of 4 cation planes whose middle was held as in the bulk. The whole stack's atoms and its third cell vector were then relaxed in r²SCAN+rVV10, with PET-MAD proposing the steps. Every other method is a single point on that structure. In that relaxed stack PET-MAD tried 2 anions to take. After three DFT steps its best starts had 0.00 eV, 0.15 eV and 0.18 eV (from the unrelaxed site) over the one that was relaxed in r²SCAN+rVV10, as a neutral cell. The defect repeats every 46 Å² (2.2×10¹⁴ cm⁻²), with its nearest image 7.2 Å away. A defect can trade electrons with the electrodes, and a charged one is then a sheet of charge, which can cost more than a dilute one would. The O goes to O₂ at 0 K, with no zero-point energy or correction of the molecule's binding. Where atoms took each other's sites, the defect is given where it ended. The emptied site is carried with the cation planes beside it. The bands' shifts are those of the electrostatic potential at the cations. A barrier is the distance from the Fermi level to the film's band edge, extrapolated to its outermost cations along the straight line of the electrostatic potential at its middle's atoms, whose slope is the field. In a polar (001) fluorite that line is fitted with a tail from each face, which falls to 31% a plane, so its field is the one that the middle would have without the faces' distortions. r²SCAN+rVV10's edges are those of a crystal that repeats the film's middle, on a Γ-centred mesh and without spin–orbit coupling. A layer's offset is null where it lacks a fifth or more of the bulk's anions.", "known_errors": "These energies have no measured values to be checked against. Faces of nearly the same energy can have very different barriers, and the search can miss a lower one. Between HfO₂, Hf₀.₅Zr₀.₅O₂ and ZrO₂ on one electrode, beyond the usual shift between those films, 30% of the barriers differed by over 0.25 eV (14% of their mean), and the worst by 2.5 eV, which can reverse the change on switching. So such a difference may come from the face that was found, and not from the film or electrode.", "numerical_checks": "The relaxation took 10 DFT points, and left a largest force of 0.022 eV/Å. A single point with spin ended with no moment over 0.05 µB.", "doubts": ["Some of these results are doubtful; see the notes after them."], "the_film's_bulk": {"lattice": "stress-free", "atoms_in_its_cell": 12, "that_cell's_r²SCAN+rVV10_edges_A": [5.269, 5.059, 5.081], "angles_deg": [90.0, 90.0, 90.0], "gaps_eV": {"r²SCAN+rVV10": 4.39, "PBEsol": 3.83, "LDA": 3.79, "RPBE": 3.93, "TASK": 5.1, "HSE06": 5.53}, "the_polar_phase's_r²SCAN+rVV10_polarisation_across_the_film_uC_per_cm2": 31.7, "its_PBEsol_optical_permittivity": 5.53}, "the_electrodes": {"crystal": "hcp Ru", "face": "Ru(0001)", "r²SCAN+rVV10_bulk_a_b_c_A": [2.699, 2.699, 4.255], "principal_strains_to_fit_the_film_percent": [3.1, 0.4], "atomic_planes": 6, "atoms_in_its_first_plane": {"Ru": 7}}, "energy_to_make_it_eV": {"r²SCAN+rVV10": 6.29, "PBEsol": 5.75, "LDA": 6.21, "RPBE": 5.3, "the_methods_agree_in_sign": "yes", "PBEsol_on_a_finer_k-mesh": 5.75}, "without_the_defect": {"outcome": "It stays polar, with 112% of the bulk's polarisation across its middle.", "r²SCAN+rVV10_barriers_at_the_bottom_and_top_eV": {"for_electrons": [1.63, 1.86], "for_holes": [2.75, 2.52]}, "r²SCAN+rVV10_upward_field_MV_per_cm": 1.5}, "r²SCAN+rVV10_surroundings": {"the_emptied_site": {"height_above_the_bottom_cation_plane_A": 4.81, "its_nearest_atoms_before_A": "Zr 2.02; Zr 2.16; Zr 2.20; O 2.54; O 2.70; O 2.74; O 2.81; O 2.81", "and_after_A": "O 2.23; O 2.26; Zr 2.29; Zr 2.31; Zr 2.38; O 2.55; O 2.62; O 2.72"}, "electrons_that_the_electrode's_own_atoms_gain_at_the_bottom_and_top_by_Bader": [0.43, 0.21], "cation_planes_from_the_bottom": {"height_A": [0.0, 3.02, 6.1, 9.07, 12.03, 14.96], "cations'_offset_above_their_layer's_anions_A": [0.0, 0.03, 0.24, 0.25, 0.26, 0.32], "that_offset_in_the_bulk_A": [0.17, 0.17, 0.17, 0.17, 0.17, 0.17], "states_at_the_Fermi_level_per_eV_and_cation": [0.094, 0.0084, 0.0011, 0.00052, 0.0066, 0.12], "cations'_mean_Bader_charge_e": [2.52, 2.66, 2.66, 2.67, 2.68, 2.47], "that_offset_without_the_defect_A": [0.17, 0.19, 0.18, 0.19, 0.18, 0.23], "the_defect's_shift_of_the_bands_against_the_Fermi_level_eV": [-0.31, -0.84, -0.83, -0.67, -0.36, -0.05]}}, "r²SCAN+rVV10_structure": {"formula": "O47Zr24Ru42", "cell_A": [[-3.504, 6.256, 0.0], [-7.305, 0.0, 0.0], [1.455, 1.504, 30.81]], "only_these_atoms_are_printed": "those within 4.5 Å of the defect", "the_emptied_site_x_y_z_A": [-4.19, 2.59, 4.81], "atoms_x_y_z_A": "O -3.59 2.03 0.64; O -4.72 3.78 2.14; O -3.38 0.02 2.23; O -1.86 3.28 2.34; Zr -3.57 2.08 2.66; Zr -7.37 2.14 3.07; Zr -8.77 5.36 3.11; Zr -5.26 5.38 3.24; O -5.40 1.31 3.39; O -7.11 4.17 3.69; O -1.93 1.32 3.99; O -3.29 4.86 4.08; O -8.35 5.76 5.22; O -7.01 2.15 5.30; O -5.46 5.37 5.38; O -1.91 3.25 5.90; Zr -7.16 4.17 5.92; Zr -3.54 4.39 6.10; Zr -1.59 1.20 6.12; Zr -5.40 1.15 6.27; O -7.14 0.04 6.67; O -5.16 3.24 6.71; O -3.42 0.99 6.92; O -3.16 4.30 8.23; O -5.52 1.22 8.35; Zr -5.04 3.33 9.07"}, "notes_on_the_results": {"doubts": ["Atoms of the film over 6 Å from the defect moved by up to 0.6 Å, so the energy includes a change in the film itself."]}, "run_times": ["r²SCAN+rVV10 relaxation of the film's bulk crystal in VASP (12 atoms): 715 s on 32 vCPUs (AMD EPYC).", "r²SCAN+rVV10, PBEsol, LDA, RPBE, TASK band edges of the film's bulk crystal in VASP (12 atoms): 106 s on 32 vCPUs (AMD EPYC).", "HSE06 band edges of the film's bulk crystal in VASP (12 atoms): 2,530 s on 32 vCPUs (AMD EPYC).", "r²SCAN+rVV10 Berry phases and PBEsol optical permittivity of the film's bulk crystal in VASP (12 atoms): 964 s on 32 vCPUs (AMD EPYC).", "r²SCAN+rVV10 relaxation of an electrode's bulk crystal in VASP (2 atoms): 217 s on 16 vCPUs (AMD EPYC).", "r²SCAN+rVV10 relaxation and single points of a molecule in VASP (2 atoms): 313 s on 16 vCPUs (AMD EPYC).", "search for an interface's structure with the learned potential PET-MAD, 2 runs (78 atoms): 400 to 442 s each on 32 vCPUs (AMD EPYC).", "first relaxation of a capacitor with the learned potential PET-MAD, 5 runs (90 to 114 atoms): 13 to 20 s each on 8 vCPUs (AMD EPYC, Intel Xeon).", "r²SCAN+rVV10 relaxation of a capacitor in VASP, with steps from PET-MAD, 9 runs (90 to 114 atoms): 1,724 to 3,109 s each on 32 vCPUs (AMD EPYC).", "search for a defect's site with the learned potential PET-MAD (114 atoms): 98 s on 32 vCPUs (AMD EPYC).", "r²SCAN+rVV10 single point of a capacitor in VASP, with Bader charges by critic2, 2 runs (113 to 114 atoms): 679 to 1,023 s each on 32 vCPUs (AMD EPYC, Intel Xeon).", "PBEsol, LDA, RPBE single points of a capacitor in VASP, 2 runs (113 to 114 atoms): 704 to 1,164 s each on 32 vCPUs (AMD EPYC).", "PBEsol single point of a capacitor in VASP, 2 runs (113 to 114 atoms): 878 to 911 s each on 32 vCPUs (AMD EPYC).", "r²SCAN+rVV10 single point of a capacitor with spin in VASP, 2 runs (113 to 114 atoms): 1,905 to 2,324 s each on 32 vCPUs (AMD EPYC).", "TASK single point of a capacitor in VASP (114 atoms): 1,017 s on 32 vCPUs (AMD EPYC).", "r²SCAN+rVV10 band edges and Berry phase of a crystal that repeats the film's middle in VASP (12 atoms): 120 s on 32 vCPUs (AMD EPYC)."]}